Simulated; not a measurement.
{"material": "F-43m CdS(110) on Pm-3m K₃AuO(110)", "family": "junctions of semiconductors and insulators", "design": {"substrate": "K3AuO", "film": "CdS F-43m", "fit": 1}, "method": "One abrupt interface between two stoichiometric slabs in vacuum, at 0 K, with the film strained to the substrate. Indices are on the axes of each space group's standard setting. Each crystal was relaxed beforehand in r²SCAN+rVV10 in VASP. The learned potential PET-MAD ranked its faces and endings, and with D3 chose the arrangement, and but for magnetic metals and some other magnets set the film's thinning and inner displacements and each slab's far face, which DFT holds as they are. r²SCAN+rVV10 in our DFT code (PAW, 480 eV, dipole correction) relaxed up to 6 Å on each side of the interface, and the same atoms of each slab alone, for up to three pairs of endings. The values are those of the pair with the highest work of separation less the cost of its two cuts, which is the potential's less what the bare slabs gain in DFT. Band edges are those of the unstrained bulk crystals in HSE06, plus any spin–orbit shift from r²SCAN in VASP, lined up by the atoms' potentials in each slab's middle, and followed to the interface along any field there.", "check_against_measurements": {"summary": "The valence offsets were compared with published measurements on 103 pairs, whatever face was measured, and the conduction offsets on 40, many of them derived from measured gaps. They were 0.91 and 0.93 eV off (root mean square). Half of the valence offsets were within 0.38 eV, but 19 missed by over 1 eV, and the worst by 3.9 eV. Sorted afterwards, those with a face that is said to be made neutral by a partly filled plane, or with a warning of a field, did no better than predicting no change, and those with a gap of over 6 eV were about 1.2 eV off. The work and the dipole are unchecked. About a fifth of the library was added after this comparison: most of its magnets, ordered alloys and semimetals, every crystal of over 24 atoms, and those with Pr, Nd or a noble gas.", "properties": {"valence offset": {"bar": "missed, with a mean error in a change of 0.92 eV, against a bar of 0.35 and 1.76 for predicting no change", "least_change_taken_as_resolved": "0.95 eV"}, "conduction offset": {"bar": "missed, with a mean error in a change of 0.70 eV, against a bar of 0.35 and 1.42 for predicting no change", "least_change_taken_as_resolved": "0.95 eV"}}}, "known_limit": "Our DFT code often warns that a k-mesh, which is shifted off Γ, lacks the crystal's symmetry. For 107 bulk crystals with that warning, the HSE06 gaps were within 0.1 eV of VASP's. Its effect on the slabs is untested.", "warnings": ["Nothing tests how far the two crystals would react in time, or whether this interface could be grown. Other faces, endings or oxygen contents can give very different values."], "caution": "Some of these results are doubtful; see the notes after them.", "substrate": {"formula": "K3AuO", "space_group": "Pm-3m", "lattice_lengths_A": [5.185, 5.185, 5.185], "face": "(110)", "cells_in_the_ending": 1, "outer_planes_before_relaxing": "K, KAuO at 1.8 Å (the cut goes through a plane of K₂, and leaves it partly filled, with K)", "on_the_relaxed_bare_face": "each element's outermost atom lies at a depth of 0.0 Å for K, 1.4 Å for O and 1.6 Å for Au", "hse06_gap_eV": 1.41, "r2scan_rvv10_gap_without_spin_orbit_coupling_eV": 0.65, "spin_orbit_coupling_included": true, "bare_ionisation_energy_eV": 2.36, "bare_electron_affinity_eV": 0.96}, "film": {"formula": "CdS", "space_group": "F-43m", "lattice_lengths_A": [5.862, 5.862, 5.862], "face": "(110)", "cells_in_the_ending": 1, "outer_planes_before_relaxing": "CdS, CdS at 2.1 Å", "on_the_relaxed_bare_face": "each element's outermost atom lies at a depth of 0.0 Å for S and 0.6 Å for Cd", "note": "The lattice lengths are the unstrained crystal's, and the bare levels the strained film's.", "hse06_gap_eV": 2.11, "r2scan_rvv10_gap_without_spin_orbit_coupling_eV": 1.5, "spin_orbit_coupling_included": true, "bare_ionisation_energy_eV": 6.7, "bare_electron_affinity_eV": 4.59}, "fit": "3 cells of CdS(110) on 2 of K₃AuO(110), with [1-1-2] along [1-10], in 76.1 Å² and 126 atoms; the film is strained by +2.1% and +2.1% in the plane and −2.2% along its normal", "values": {"valence_offset_eV": -1.42, "conduction_offset_eV": -0.72, "work_of_separation_J_per_m2": 0.57, "shortest_distance_across_A": 2.08, "interface_dipole_eV": 2.91, "alignment": "staggered (type II), with the lower conduction edge in CdS and the higher valence edge in K₃AuO"}, "standard_errors": {"valence_offset_eV": 0.2, "conduction_offset_eV": 0.2, "interface_dipole_eV": 0.2}, "definitions": {"valence_offset_eV": "The film's valence edge less the substrate's.", "conduction_offset_eV": "The film's conduction edge less the substrate's.", "work_of_separation_J_per_m2": "The energy to part the interface into two relaxed slabs, with the film still strained.", "shortest_distance_across_A": "The shortest distance between an atom of the substrate and one of the film.", "interface_dipole_eV": "How far joining raises the film's levels against the substrate's, from where a common vacuum level puts them.", "standard_errors": "Rough allowances for tied endings, a field in a slab, charge in r²SCAN's bands or a semimetal's gap on the k-mesh. They aren't statistical, and leave out the method's own error."}, "search": ["the learned potential PET-MAD, with D3's dispersion, relaxed 32 placings, and has a work of separation of 0.46 J/m² for this one", "K₃AuO ends, before relaxing and in one cell of its face, in K, KAuO at 1.8 Å (the cut goes through a plane of K₂, and leaves it partly filled, with K)", "CdS ends, before relaxing and in one cell of its face, in CdS, CdS at 2.1 Å"], "other_endings": [], "bonding": "shortest distance across 2.08 Å (Cd–O, the film's atom first); contacts within 1.17 times their covalent radii and 0.7 Å of both atoms' shortest: Cd–O 1.3 per nm² at 2.08 Å, S–K 5.3 per nm² at 2.88–3.23 Å, Cd–K 1.3 per nm² at 3.64 Å", "structure": {"cell_A": [[0.0, 7.333, 0.0], [-10.371, 0.0, 0.0], [0.0, 0.0, 57.6]], "symbols": "K K Au O K K K Au O K K K Au O K K K Au O K K K Au O K K K Au O K K K Au O K K K Au O K K K Au O K K K Au O K K K Au O K K K Au O K Cd S Cd S Cd S Cd S Cd S Cd S Cd S Cd S Cd S Cd S Cd S Cd S Cd S Cd S Cd S Cd S Cd S Cd S Cd S Cd S Cd S Cd S Cd S Cd S Cd S Cd S Cd S Cd S Cd S Cd S Cd S Cd S Cd S", "substrate_atoms": 60, "positions_from_the_learned_potential_A": [[-2.6, 2.06, 6.9], [-5.18, 6.96, 8.26], [-5.19, 3.42, 8.54], [-2.6, 0.08, 8.29], [-2.6, 5.34, 9.95], [-2.59, 1.65, 10.34], [-5.19, 3.67, 11.97], [-5.19, 0.0, 11.97], [-2.59, 3.67, 11.97], [-2.59, 1.83, 13.8], [-2.59, 5.5, 13.8], [-5.19, 0.0, 15.63], [-5.19, 3.67, 15.63], [-2.59, 0.0, 15.63], [-2.59, 5.5, 17.47], [-2.59, 1.83, 17.47], [-5.19, 3.67, 19.3], [-5.19, 0.0, 19.3], [-2.59, 3.67, 19.3], [-2.59, 1.83, 21.13], [-2.59, 5.5, 21.13], [-5.18, 0.02, 23.0], [-5.21, 3.6, 22.81], [-2.59, 7.32, 22.97], [-2.67, 5.2, 24.51], [-2.61, 1.65, 25.04], [-5.17, 3.22, 27.2], [-5.26, 7.05, 26.42], [-2.6, 3.74, 26.58], [-2.44, 5.98, 27.64], [-7.78, 2.06, 6.9], [-10.37, 6.96, 8.26], [-0.0, 3.42, 8.54], [-7.78, 0.08, 8.29], [-7.78, 5.34, 9.95], [-7.78, 1.65, 10.34], [0.0, 3.67, 11.97], [0.0, 0.0, 11.97], [-7.78, 3.67, 11.97], [-7.78, 1.83, 13.8], [-7.78, 5.5, 13.8], [0.0, 0.0, 15.63], [0.0, 3.67, 15.63], [-7.78, 0.0, 15.63], [-7.78, 5.5, 17.47], [-7.78, 1.83, 17.47], [0.0, 3.67, 19.3], [0.0, 0.0, 19.3], [-7.78, 3.67, 19.3], [-7.78, 1.83, 21.13], [-7.78, 5.5, 21.13], [-10.35, 0.02, 23.03], [-0.01, 3.62, 22.85], [-7.77, 0.03, 22.94], [-7.72, 5.38, 24.69], [-7.7, 1.74, 25.01], [-10.36, 3.36, 26.96], [-10.15, 7.22, 26.43], [-7.75, 3.77, 26.63], [-7.81, 5.56, 28.32], [-5.59, 7.08, 50.09], [-6.68, 1.88, 50.7], [-5.83, 3.09, 48.67], [-3.27, 3.04, 48.53], [-5.83, 6.75, 46.49], [-6.73, 1.82, 46.58], [-5.86, 3.06, 44.53], [-3.3, 3.01, 44.53], [-5.86, 6.72, 42.5], [-6.75, 1.79, 42.5], [-5.86, 3.06, 40.47], [-3.3, 3.01, 40.47], [-5.86, 6.72, 38.45], [-6.75, 1.79, 38.45], [-5.86, 3.06, 36.42], [-3.3, 3.01, 36.42], [-5.85, 6.74, 34.47], [-6.72, 1.82, 34.33], [-5.84, 3.12, 32.31], [-3.29, 3.0, 32.47], [-5.54, 7.2, 30.9], [-6.62, 1.96, 30.16], [-9.05, 2.2, 50.09], [-10.14, 4.33, 50.7], [-9.29, 5.53, 48.67], [-6.73, 5.48, 48.53], [-9.29, 1.86, 46.49], [-10.18, 4.26, 46.58], [-9.32, 5.5, 44.53], [-6.75, 5.46, 44.53], [-9.32, 1.83, 42.5], [-10.21, 4.24, 42.5], [-9.32, 5.5, 40.47], [-6.75, 5.46, 40.47], [-9.32, 1.83, 38.45], [-10.21, 4.24, 38.45], [-9.32, 5.5, 36.42], [-6.75, 5.46, 36.42], [-9.27, 1.86, 34.49], [-10.18, 4.26, 34.33], [-9.28, 5.56, 32.32], [-6.73, 5.52, 32.32], [-9.0, 2.2, 30.78], [-10.15, 4.34, 30.22], [-2.14, 4.64, 50.09], [-3.22, 6.77, 50.7], [-2.37, 0.65, 48.67], [-10.19, 0.59, 48.53], [-2.37, 4.31, 46.49], [-3.27, 6.71, 46.58], [-2.4, 0.61, 44.53], [-10.21, 0.57, 44.53], [-2.4, 4.28, 42.5], [-3.3, 6.68, 42.5], [-2.4, 0.61, 40.47], [-10.21, 0.57, 40.47], [-2.4, 4.28, 38.45], [-3.3, 6.68, 38.45], [-2.4, 0.61, 36.42], [-10.21, 0.57, 36.42], [-2.36, 4.33, 34.51], [-3.29, 6.7, 34.38], [-2.29, 0.67, 32.43], [-10.12, 0.63, 32.36], [-2.13, 4.56, 30.99], [-3.17, 6.74, 30.43]], "relaxed_positions_A": [[-2.6, 2.06, 6.9], [-5.18, 6.96, 8.26], [-5.19, 3.42, 8.54], [-2.6, 0.08, 8.29], [-2.6, 5.34, 9.95], [-2.59, 1.65, 10.34], [-5.19, 3.67, 11.97], [-5.19, 0.0, 11.97], [-2.59, 3.67, 11.97], [-2.59, 1.83, 13.8], [-2.59, 5.5, 13.8], [-5.19, 0.0, 15.63], [-5.19, 3.67, 15.63], [-2.59, 0.0, 15.63], [-2.59, 5.5, 17.47], [-2.59, 1.83, 17.47], [-5.19, 3.67, 19.3], [-5.19, 0.0, 19.3], [-2.59, 3.67, 19.3], [-2.59, 1.83, 21.13], [-2.59, 5.5, 21.13], [-5.19, 0.05, 22.95], [-5.08, 3.62, 22.92], [-2.59, 7.31, 23.12], [-2.69, 5.34, 24.7], [-2.6, 1.73, 24.97], [-5.31, 3.24, 27.39], [-5.2, 7.17, 26.36], [-2.6, 3.87, 27.58], [-2.35, 6.5, 27.72], [-7.78, 2.06, 6.9], [-10.37, 6.96, 8.26], [-0.0, 3.42, 8.54], [-7.78, 0.08, 8.29], [-7.78, 5.34, 9.95], [-7.78, 1.65, 10.34], [0.0, 3.67, 11.97], [0.0, 0.0, 11.97], [-7.78, 3.67, 11.97], [-7.78, 1.83, 13.8], [-7.78, 5.5, 13.8], [0.0, 0.0, 15.63], [0.0, 3.67, 15.63], [-7.78, 0.0, 15.63], [-7.78, 5.5, 17.47], [-7.78, 1.83, 17.47], [0.0, 3.67, 19.3], [0.0, 0.0, 19.3], [-7.78, 3.67, 19.3], [-7.78, 1.83, 21.13], [-7.78, 5.5, 21.13], [-10.34, 0.03, 22.98], [-0.12, 3.63, 23.03], [-7.76, 0.04, 22.93], [-7.67, 5.41, 24.68], [-7.65, 1.8, 24.99], [-10.23, 3.39, 27.0], [-10.11, 7.31, 26.26], [-7.72, 3.84, 26.63], [-7.84, 5.64, 28.33], [-5.56, 7.08, 49.83], [-6.65, 1.87, 50.44], [-5.8, 3.08, 48.42], [-3.24, 3.03, 48.28], [-5.8, 6.75, 46.24], [-6.69, 1.81, 46.32], [-5.83, 3.05, 44.27], [-3.26, 3.01, 44.27], [-5.83, 6.71, 42.24], [-6.72, 1.78, 42.24], [-5.83, 3.05, 40.22], [-3.26, 3.01, 40.22], [-5.83, 6.71, 38.19], [-6.72, 1.78, 38.19], [-5.83, 3.05, 36.16], [-3.26, 3.01, 36.16], [-5.84, 6.72, 34.16], [-6.68, 1.82, 34.09], [-5.73, 3.13, 32.07], [-3.19, 2.95, 31.97], [-5.54, 7.15, 30.71], [-6.64, 1.89, 30.0], [-9.02, 2.19, 49.83], [-10.1, 4.32, 50.44], [-9.25, 5.53, 48.42], [-6.7, 5.47, 48.28], [-9.26, 1.86, 46.24], [-10.15, 4.26, 46.32], [-9.28, 5.49, 44.27], [-6.72, 5.45, 44.27], [-9.28, 1.83, 42.24], [-10.18, 4.23, 42.24], [-9.28, 5.49, 40.22], [-6.72, 5.45, 40.22], [-9.28, 1.83, 38.19], [-10.18, 4.23, 38.19], [-9.28, 5.49, 36.16], [-6.72, 5.45, 36.16], [-9.24, 1.84, 34.19], [-10.21, 4.21, 34.16], [-9.4, 5.47, 32.11], [-6.81, 5.46, 32.12], [-9.02, 2.19, 30.59], [-10.19, 4.27, 30.04], [-2.1, 4.63, 49.83], [-3.19, 6.76, 50.44], [-2.34, 0.64, 48.42], [-10.16, 0.59, 48.28], [-2.34, 4.3, 46.24], [-3.24, 6.7, 46.32], [-2.37, 0.6, 44.27], [-10.18, 0.56, 44.27], [-2.37, 4.27, 42.24], [-3.26, 6.67, 42.24], [-2.37, 0.6, 40.22], [-10.18, 0.56, 40.22], [-2.37, 4.27, 38.19], [-3.26, 6.67, 38.19], [-2.37, 0.6, 36.16], [-10.18, 0.56, 36.16], [-2.41, 4.23, 34.05], [-3.28, 6.64, 34.2], [-2.34, 0.56, 32.16], [-10.14, 0.58, 32.14], [-2.44, 3.87, 29.65], [-3.28, 6.37, 30.43]], "largest_force_eV_per_A": 0.021}, "notes_on_the_results": {"warnings": ["K₃AuO's bare levels, and so the dipole, are those of its partly filled plane, and may be far from a real surface's. So may the line-up, where the crystals hardly bond.", "In r²SCAN's narrower gaps the two crystals' bands overlap, so charge that passes between them may make the offsets too small.", "The joined cell has rearranged, moving an atom of K in K₃AuO by 1.3 Å, and another search could end elsewhere."]}, "run_times": ["structure search with the learned potential PET-MAD and D3 (126 atoms): 145 s on 16 vCPUs (Intel Xeon).", "r²SCAN+rVV10 potentials and edges of a bulk crystal in our DFT code, 2 runs (2 to 5 atoms): 5 to 13 s each on 16 vCPUs (AMD EPYC, Intel Xeon).", "HSE06 band edges of a bulk crystal in our DFT code, 2 runs (2 to 5 atoms): 5 to 7 s each on 16 vCPUs (AMD EPYC, Intel Xeon).", "r²SCAN+rVV10 relaxation of a slab in our DFT code, 3 runs (60 to 126 atoms): 28 to 1,190 s each on 16 vCPUs (AMD EPYC).", "r²SCAN+rVV10 single point of a slab in our DFT code, 3 runs (60 to 126 atoms): 42 to 145 s each on 16 vCPUs (AMD EPYC)."]}